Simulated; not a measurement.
{"material": "Pm-3m YAg(110) on F-43m GaN(110)", "family": "metals on semiconductors and insulators", "design": {"substrate": "GaN F-43m", "film": "YAg", "fit": 1}, "method": "One abrupt interface between two stoichiometric slabs in vacuum, at 0 K, with the film strained to the substrate. Indices are on the axes of each space group's standard setting. Each crystal was relaxed beforehand in r²SCAN+rVV10 in VASP. The learned potential PET-MAD ranked its faces and endings, and with D3 chose the arrangement, and but for magnetic metals and some other magnets set the film's thinning and inner displacements and each slab's far face, which DFT holds as they are. r²SCAN+rVV10 in our DFT code (PAW, 480 eV, dipole correction) relaxed up to 6 Å on each side of the interface, and the same atoms of each slab alone, for up to three pairs of endings. The values are those of the pair with the highest work of separation less the cost of its two cuts, which is the potential's less what the bare slabs gain in DFT. Band edges are those of the unstrained bulk crystals in HSE06, plus any spin–orbit shift from r²SCAN in VASP, lined up by the atoms' potentials in each slab's middle, and followed to the interface along any field there.", "check_against_measurements": {"summary": "The barriers were compared with published measurements on 249 pairs, whatever face was measured and with a pair's two barriers related by its measured gap, and were 0.45 eV off for electrons and 0.53 for holes (root mean square), with the largest misses on wide gaps. Their differences between two substrates under one metal beat predicting none, though for electrons only narrowly without the gaps of over 5 eV, but those between two metals on one substrate didn't: they were 0.44 eV off against 0.38, though 70% of those measured at 0.2 eV or more had the right sign. The works were compared with those of 62 pairs, mostly from liquid drops on ceramics or glass and then raised by 28% (the median by which the solid metals' calculated surface energies exceed their liquids' measured surface tensions), and were 0.76 J/m² too high on average, most of all on nitrides, SiC and diamond, and their differences were worse than predicting none (1.04 against 0.54 J/m²). The dipole is unchecked. Where two metals' barriers were calculated to differ by 0.65 eV or more, the measured difference was typically a third of that, so a ranking of metals is the calculation's, and may not hold in real contacts. The 25 electron barriers that were calculated at 0.6 eV or less, with 1.5 eV or more for holes, were 0.5 eV too low on average. About a fifth of the library was added after this comparison: most of its magnets, ordered alloys and semimetals, every crystal of over 24 atoms, and those with Pr, Nd or a noble gas. Eleven electron barriers with those metals, seven of them Cr's, were then 0.77 eV off, or 0.43 without Cr on BN, which was 2.2 eV too low. Three more were stopped unfinished.", "properties": {"electron barrier": {"bar": "missed, with an error in a change of substrate of 0.63 eV, against a bar of 0.40 and 1.31 for predicting no change", "least_change_taken_as_resolved": "0.65 eV"}, "hole barrier": {"bar": "missed, with an error in a change of substrate of 0.80 eV, against a bar of 0.40 and 1.71 for predicting no change", "least_change_taken_as_resolved": "0.8 eV"}}, "failed": {"a barrier's change between two metals on one substrate": "an error of 0.44 eV, against a bar of 0.40 and 0.38 for predicting no change", "work of separation": "an error in a change of 1.04 J/m², against a bar of 0.45 and 0.54 for predicting no change"}}, "known_limit": "Against measurements of liquid metals on crystals with a gap, this method's works of separation did worse than predicting no change. They are those of ideal, clean faces, and can be many times the measured ones, above all on diamond, SiC and nitrides. Our DFT code often warns that a k-mesh, which is shifted off Γ, lacks the crystal's symmetry. For 107 bulk crystals with that warning, the HSE06 gaps were within 0.1 eV of VASP's. Its effect on the slabs is untested.", "warnings": ["Nothing tests how far the two crystals would react in time, or whether this interface could be grown. Other faces, endings or oxygen contents can give very different values."], "substrate": {"formula": "GaN", "space_group": "F-43m", "lattice_lengths_A": [4.497, 4.497, 4.497], "face": "(110)", "cells_in_the_ending": 1, "outer_planes_before_relaxing": "GaN, GaN at 1.6 Å", "on_the_relaxed_bare_face": "each element's outermost atom lies at a depth of 0.0 Å for N and 0.2 Å for Ga", "hse06_gap_eV": 3.0, "r2scan_rvv10_gap_without_spin_orbit_coupling_eV": 2.14, "spin_orbit_coupling_included": true, "bare_ionisation_energy_eV": 6.66, "bare_electron_affinity_eV": 3.66}, "film": {"formula": "YAg", "space_group": "Pm-3m", "lattice_lengths_A": [3.61, 3.61, 3.61], "face": "(110)", "cells_in_the_ending": 1, "outer_planes_before_relaxing": "YAg, YAg at 2.6 Å", "on_the_relaxed_bare_face": "each element's outermost atom lies at a depth of 0.0 Å for Y and 0.2 Å for Ag", "note": "The lattice lengths are the unstrained crystal's, and the bare levels the strained film's.", "bare_work_function_eV": 3.37}, "fit": "3 cells of YAg(110) on 4 of GaN(110), with [1-11] along [1-10], in 57.2 Å² and 126 atoms; the film is strained by +1.7% and +1.7% in the plane and −1.5% along its normal", "values": {"electron_barrier_eV": 0.84, "hole_barrier_eV": 2.16, "work_of_separation_J_per_m2": 2.44, "shortest_distance_across_A": 2.24, "interface_dipole_eV": -1.13}, "standard_errors": {}, "definitions": {"electron_barrier_eV": "The substrate's conduction edge less the Fermi level.", "hole_barrier_eV": "The Fermi level less the substrate's valence edge.", "work_of_separation_J_per_m2": "The energy to part the interface into two relaxed slabs, with the film still strained.", "shortest_distance_across_A": "The shortest distance between an atom of the substrate and one of the film.", "interface_dipole_eV": "How far joining raises the film's levels against the substrate's, from where a common vacuum level puts them."}, "search": ["the learned potential PET-MAD, with D3's dispersion, relaxed 32 placings, and has a work of separation of 2.35 J/m² for this one", "GaN ends, before relaxing and in one cell of its face, in GaN, GaN at 1.6 Å", "YAg ends, before relaxing and in one cell of its face, in YAg, YAg at 2.6 Å"], "other_endings": [], "bonding": "shortest distance across 2.24 Å (Y–N, the film's atom first); contacts within 1.17 times their covalent radii and 0.7 Å of both atoms' shortest: Y–N 7.0 per nm² at 2.24–2.39 Å, Ag–Ga 8.7 per nm² at 2.68–2.97 Å, Y–Ga 8.7 per nm² at 2.71–2.99 Å", "structure": {"cell_A": [[6.359, 0.0, 0.0], [0.0, 8.993, 0.0], [0.0, 0.0, 43.2]], "symbols": "Ga N Ga N Ga N Ga N Ga N Ga N Ga N Ga N Ga N Ga N Ga N Ga N Ga N Ga N Ga N Ga N Ga N Ga N Ga N Ga N Ga N Ga N Ga N Ga N Ga N Ga N Ga N Ga N Ga N Ga N Ga N Ga N Ga N Ga N Ga N Ga N Ga N Ga N Ga N Ga N Ga N Ga N Ga N Ga N Ga N Ga N Ga N Ga N Y Ag Y Ag Y Ag Y Ag Y Ag Y Ag Y Ag Y Ag Y Ag Y Ag Y Ag Y Ag Y Ag Y Ag Y Ag", "substrate_atoms": 96, "positions_from_the_learned_potential_A": [[1.59, 2.47, 7.02], [3.18, 3.36, 6.79], [0.0, 0.02, 8.35], [1.59, 1.12, 8.39], [1.59, 2.26, 10.0], [0.0, 3.38, 9.98], [0.0, 0.0, 11.57], [1.59, 1.12, 11.57], [1.59, 2.25, 13.16], [0.0, 3.37, 13.16], [3.18, 0.0, 14.75], [1.59, 1.12, 14.75], [1.59, 2.25, 16.34], [3.18, 3.37, 16.34], [0.0, 0.0, 17.93], [1.59, 1.12, 17.93], [1.58, 2.26, 19.49], [6.35, 3.38, 19.53], [0.01, 8.98, 21.08], [1.57, 1.13, 21.08], [1.55, 2.29, 22.62], [6.32, 3.42, 22.74], [0.13, 8.94, 24.25], [1.58, 1.27, 24.26], [1.59, 6.96, 7.02], [3.18, 7.86, 6.79], [0.0, 4.51, 8.35], [1.59, 5.61, 8.39], [1.59, 6.75, 10.0], [0.0, 7.88, 9.98], [0.0, 4.5, 11.57], [1.59, 5.62, 11.57], [1.59, 6.74, 13.16], [0.0, 7.87, 13.16], [3.18, 4.5, 14.75], [1.59, 5.62, 14.75], [1.59, 6.74, 16.34], [3.18, 7.87, 16.34], [0.0, 4.5, 17.93], [1.59, 5.62, 17.93], [1.59, 6.74, 19.51], [0.0, 7.86, 19.51], [6.34, 4.51, 21.11], [1.6, 5.6, 21.11], [1.6, 6.68, 22.72], [0.03, 7.84, 22.68], [6.2, 4.62, 24.36], [1.63, 5.51, 24.34], [4.77, 2.47, 7.02], [0.0, 3.36, 6.79], [3.18, 0.02, 8.35], [4.77, 1.12, 8.39], [4.77, 2.26, 10.0], [3.18, 3.38, 9.98], [3.18, 0.0, 11.57], [4.77, 1.12, 11.57], [4.77, 2.25, 13.16], [3.18, 3.37, 13.16], [6.36, 0.0, 14.75], [4.77, 1.12, 14.75], [4.77, 2.25, 16.34], [6.36, 3.37, 16.34], [3.18, 0.0, 17.93], [4.77, 1.12, 17.93], [4.77, 2.24, 19.52], [3.18, 3.36, 19.5], [3.16, 0.02, 21.08], [4.78, 1.1, 21.12], [4.81, 2.18, 22.73], [3.21, 3.29, 22.57], [3.12, 0.05, 24.26], [4.83, 1.05, 24.35], [4.77, 6.96, 7.02], [0.0, 7.86, 6.79], [3.18, 4.51, 8.35], [4.77, 5.61, 8.39], [4.77, 6.75, 10.0], [3.18, 7.88, 9.98], [3.18, 4.5, 11.57], [4.77, 5.62, 11.57], [4.77, 6.74, 13.16], [3.18, 7.87, 13.16], [6.36, 4.5, 14.75], [4.77, 5.62, 14.75], [4.77, 6.74, 16.34], [6.36, 7.87, 16.34], [3.18, 4.5, 17.93], [4.77, 5.62, 17.93], [4.77, 6.75, 19.5], [3.17, 7.87, 19.52], [3.2, 4.5, 21.05], [4.76, 5.65, 21.1], [4.74, 6.81, 22.67], [3.13, 7.89, 22.69], [3.26, 4.33, 24.13], [4.63, 5.75, 24.25], [5.23, 0.27, 36.41], [2.05, 0.27, 36.24], [0.99, 7.76, 33.89], [6.29, 1.76, 33.99], [5.23, 0.26, 31.4], [2.05, 0.26, 31.4], [0.91, 7.74, 29.02], [0.09, 1.87, 28.69], [4.86, 0.5, 26.52], [1.8, 8.95, 26.64], [0.99, 3.26, 36.41], [4.17, 3.26, 36.24], [3.11, 1.76, 33.89], [2.05, 4.76, 33.99], [0.99, 3.26, 31.4], [4.17, 3.26, 31.4], [3.12, 1.83, 29.0], [2.21, 4.82, 28.72], [1.45, 2.83, 25.97], [4.57, 3.44, 26.31], [3.11, 6.26, 36.41], [6.29, 6.26, 36.24], [5.23, 4.76, 33.89], [4.17, 7.76, 33.99], [3.11, 6.26, 31.4], [6.29, 6.26, 31.4], [5.39, 4.76, 28.78], [4.07, 7.57, 28.82], [3.08, 6.34, 25.93], [6.23, 6.8, 26.38]], "relaxed_positions_A": [[1.59, 2.47, 7.02], [3.18, 3.36, 6.79], [0.0, 0.02, 8.35], [1.59, 1.12, 8.39], [1.59, 2.26, 10.0], [0.0, 3.38, 9.98], [0.0, 0.0, 11.57], [1.59, 1.12, 11.57], [1.59, 2.25, 13.16], [0.0, 3.37, 13.16], [3.18, 0.0, 14.75], [1.59, 1.12, 14.75], [1.59, 2.25, 16.34], [3.18, 3.37, 16.34], [0.0, 0.0, 17.93], [1.59, 1.12, 17.93], [1.59, 2.26, 19.5], [6.35, 3.38, 19.52], [0.02, 8.97, 21.09], [1.58, 1.14, 21.09], [1.56, 2.31, 22.64], [6.32, 3.41, 22.72], [0.16, 8.96, 24.26], [1.6, 1.3, 24.27], [1.59, 6.96, 7.02], [3.18, 7.86, 6.79], [0.0, 4.51, 8.35], [1.59, 5.61, 8.39], [1.59, 6.75, 10.0], [0.0, 7.88, 9.98], [0.0, 4.5, 11.57], [1.59, 5.62, 11.57], [1.59, 6.74, 13.16], [0.0, 7.87, 13.16], [3.18, 4.5, 14.75], [1.59, 5.62, 14.75], [1.59, 6.74, 16.34], [3.18, 7.87, 16.34], [0.0, 4.5, 17.93], [1.59, 5.62, 17.93], [1.59, 6.74, 19.52], [0.01, 7.86, 19.51], [6.34, 4.51, 21.12], [1.6, 5.6, 21.11], [1.61, 6.67, 22.73], [0.05, 7.84, 22.69], [6.22, 4.59, 24.38], [1.64, 5.5, 24.33], [4.77, 2.47, 7.02], [0.0, 3.36, 6.79], [3.18, 0.02, 8.35], [4.77, 1.12, 8.39], [4.77, 2.26, 10.0], [3.18, 3.38, 9.98], [3.18, 0.0, 11.57], [4.77, 1.12, 11.57], [4.77, 2.25, 13.16], [3.18, 3.37, 13.16], [6.36, 0.0, 14.75], [4.77, 1.12, 14.75], [4.77, 2.25, 16.34], [6.36, 3.37, 16.34], [3.18, 0.0, 17.93], [4.77, 1.12, 17.93], [4.78, 2.24, 19.53], [3.19, 3.36, 19.5], [3.17, 0.01, 21.09], [4.79, 1.09, 21.12], [4.82, 2.18, 22.74], [3.23, 3.3, 22.58], [3.12, 0.04, 24.27], [4.83, 1.04, 24.36], [4.77, 6.96, 7.02], [0.0, 7.86, 6.79], [3.18, 4.51, 8.35], [4.77, 5.61, 8.39], [4.77, 6.75, 10.0], [3.18, 7.88, 9.98], [3.18, 4.5, 11.57], [4.77, 5.62, 11.57], [4.77, 6.74, 13.16], [3.18, 7.87, 13.16], [6.36, 4.5, 14.75], [4.77, 5.62, 14.75], [4.77, 6.74, 16.34], [6.36, 7.87, 16.34], [3.18, 4.5, 17.93], [4.77, 5.62, 17.93], [4.77, 6.75, 19.51], [3.18, 7.87, 19.52], [3.21, 4.5, 21.06], [4.77, 5.66, 21.11], [4.75, 6.81, 22.7], [3.14, 7.89, 22.69], [3.28, 4.32, 24.15], [4.66, 5.76, 24.3], [5.19, 0.27, 36.38], [2.01, 0.27, 36.21], [0.95, 7.76, 33.86], [6.25, 1.77, 33.96], [5.2, 0.26, 31.37], [2.02, 0.26, 31.37], [0.91, 7.74, 28.98], [0.06, 1.88, 28.71], [4.86, 0.47, 26.53], [1.71, 8.92, 26.57], [0.96, 3.26, 36.38], [4.13, 3.27, 36.21], [3.07, 1.76, 33.86], [2.01, 4.76, 33.96], [0.96, 3.26, 31.37], [4.14, 3.26, 31.37], [3.08, 1.81, 28.99], [2.12, 4.8, 28.78], [1.48, 2.83, 26.02], [4.61, 3.36, 26.27], [3.07, 6.26, 36.38], [6.25, 6.26, 36.21], [5.19, 4.76, 33.86], [4.13, 7.76, 33.96], [3.08, 6.26, 31.37], [6.26, 6.26, 31.37], [5.33, 4.72, 28.74], [4.09, 7.51, 28.82], [3.03, 6.33, 25.95], [6.13, 6.74, 26.42]], "largest_force_eV_per_A": 0.076}, "run_times": ["structure search with the learned potential PET-MAD and D3 (126 atoms): 248 s on 16 vCPUs (AMD EPYC).", "r²SCAN+rVV10 potentials and edges of a bulk crystal in our DFT code (2 atoms): 6 s on 16 vCPUs (AMD EPYC).", "HSE06 band edges of a bulk crystal in our DFT code (2 atoms): 4 s on 16 vCPUs (AMD EPYC).", "r²SCAN+rVV10 relaxation of a slab in our DFT code, 2 runs (96 to 126 atoms): 98 to 395 s each on 16 vCPUs (AMD EPYC, Intel Xeon).", "r²SCAN+rVV10 single point of a slab in our DFT code, 2 runs (96 to 126 atoms): 91 to 326 s each on 16 vCPUs (AMD EPYC, Intel Xeon).", "r²SCAN+rVV10 relaxation of a slab in our DFT code (30 atoms): 136 s on 16 vCPUs (Intel Xeon).", "r²SCAN+rVV10 single point of a slab in our DFT code (30 atoms): 89 s on 16 vCPUs (Intel Xeon)."]}